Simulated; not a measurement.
{"formula": "BaLaSi4N7", "space_group": "P6_3mc", "property": "band gap", "method": {"name": "HSE06, without phonons or spin–orbit coupling, but for the values that name the coupling", "program": "dft", "known_error": "In our tests on 150 semiconductors to which it gave 1 to 4 eV, HSE06 missed the measured gap by 0.3 eV on average, and was up to about 1 eV too narrow in ionic ones."}, "structure": {"cell": {"a": 6.185, "c": 10.087}, "sites": [["Ba", "2b", "1/3", "2/3", 0], ["La", "2b", "1/3", "2/3", 0.3717], ["Si", "2a", 0, 0, 0.4534], ["Si", "6c", 0.1749, 0.8251, 0.681], ["N", "2a", 0, 0, 0.2638], ["N", "6c", 0.148, 0.852, 0.5144], ["N", "6c", 0.4835, 0.5165, 0.7283]], "relaxed_in": "r²SCAN", "starting_structure": "a guess, made by putting other elements into another crystal's structure, and relaxing or resizing it with learned potentials"}, "values": {"band_gap_eV": 3.71, "gap_type": "indirect", "valence_top_at": "M", "conduction_bottom_at": "Γ", "least_direct_gap_eV": 3.89, "least_direct_gap_at": "Γ", "band_gap_with_spin_orbit_eV": 3.71}, "ground_state": {"method": "r²SCAN", "program": "dft", "energy_above_hull_meV_per_atom": 88, "band_gap_eV": 2.96, "magnetic_order": "none"}, "notes_on_the_results": {"notes": ["Spin–orbit coupling doesn't change the gap in r²SCAN on this structure, and so is taken not to change HSE06's."]}, "run_times": {"this_property": ["HSE06 single point with band energies (26 atoms, 48 k-points, bands at 4 k-points): 41 s on 16 vCPUs (AMD EPYC).", "r²SCAN+SOC single point with band energies (26 atoms, 48 k-points, with a search for the band edges over many further k-points): 56 s on 16 vCPUs (AMD EPYC).", "Together these used 26 vCPU-minutes.", "Of these, the runs added for a study of the band edges with spin–orbit coupling (methods run: r²SCAN+SOC) used 15 vCPU-minutes.", "A calculation may also rest on runs that weren't added for it."]}}